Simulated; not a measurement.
{"material": "Cmc2₁ Mg₂PN₃(100) on R3m GeTe(11-20)", "family": "junctions of semiconductors and insulators", "design": {"substrate": "GeTe", "film": "Mg2PN3", "fit": 1}, "method": "One abrupt interface between two stoichiometric slabs in vacuum, at 0 K, with the film strained to the substrate. Indices are on the axes of each space group's standard setting. Each crystal was relaxed beforehand in r²SCAN+rVV10 in VASP. The learned potential PET-MAD ranked its faces and endings, and with D3 chose the arrangement, and but for magnetic metals and some other magnets set the film's thinning and inner displacements and each slab's far face, which DFT holds as they are. r²SCAN+rVV10 in our DFT code (PAW, 480 eV, dipole correction) relaxed up to 6 Å on each side of the interface, and the same atoms of each slab alone, for up to three pairs of endings. The values are those of the pair with the highest work of separation less the cost of its two cuts, which is the potential's less what the bare slabs gain in DFT. Band edges are those of the unstrained bulk crystals in HSE06, plus any spin–orbit shift, lined up by the atoms' potentials in each slab's middle, and followed to the interface along any field there. The spin–orbit shifts of GeTe are HSE06's own, on that build. They're how far the whole zone's edges move, against the mean potential, when the coupling is turned on.", "check_against_measurements": {"summary": "The valence offsets were compared with published measurements on 103 pairs, whatever face was measured, and the conduction offsets on 40, many of them derived from measured gaps. They were 0.91 and 0.93 eV off (root mean square). Half of the valence offsets were within 0.38 eV, but 19 missed by over 1 eV, and the worst by 3.9 eV. Sorted afterwards, those with a face that is said to be made neutral by a partly filled plane, or with a warning of a field, did no better than predicting no change, and those with a gap of over 6 eV were about 1.2 eV off. The work and the dipole are unchecked. About a fifth of the library was added after this comparison: most of its magnets, ordered alloys and semimetals, every crystal of over 24 atoms, and those with Pr, Nd or a noble gas.", "properties": {"valence offset": {"bar": "missed, with a mean error in a change of 0.92 eV, against a bar of 0.35 and 1.76 for predicting no change", "least_change_taken_as_resolved": "0.95 eV"}, "conduction offset": {"bar": "missed, with a mean error in a change of 0.70 eV, against a bar of 0.35 and 1.42 for predicting no change", "least_change_taken_as_resolved": "0.95 eV"}}}, "known_limit": "Our DFT code often warns that a k-mesh, which is shifted off Γ, lacks the crystal's symmetry. For 107 bulk crystals with that warning, the HSE06 gaps were within 0.1 eV of VASP's. Its effect on the slabs is untested.", "warnings": ["Nothing tests how far the two crystals would react in time, or whether this interface could be grown. Other faces, endings or oxygen contents can give very different values."], "caution": "Some of these results are doubtful; see the notes after them.", "substrate": {"formula": "GeTe", "space_group": "R3m", "lattice_lengths_A": [4.177, 4.177, 10.751], "face": "(11-20)", "cells_in_the_ending": 1, "outer_planes_before_relaxing": "GeTe, GeTe at 2.1 Å", "on_the_relaxed_bare_face": "each element's outermost atom lies at a depth of 0.0 Å for Te and 0.2 Å for Ge", "hse06_gap_eV": 0.6, "r2scan_rvv10_gap_without_spin_orbit_coupling_eV": 0.55, "spin_orbit_coupling_included": true, "bare_ionisation_energy_eV": 4.65, "bare_electron_affinity_eV": 4.05}, "film": {"formula": "Mg2PN3", "space_group": "Cmc2_1", "lattice_lengths_A": [9.699, 5.637, 4.687], "face": "(100)", "cells_in_the_ending": 1, "outer_planes_before_relaxing": "Mg₂N₂, P₂N₂ at 1.6 Å, Mg₂N₂ at 3.1 Å", "on_the_relaxed_bare_face": "each element's outermost atom lies at a depth of 0.0 Å for Mg, 0.1 Å for N and 1.5 Å for P", "note": "The lattice lengths are the unstrained crystal's, and the bare levels the strained film's.", "hse06_gap_eV": 5.15, "r2scan_rvv10_gap_without_spin_orbit_coupling_eV": 4.32, "spin_orbit_coupling_included": false, "bare_ionisation_energy_eV": 4.31, "bare_electron_affinity_eV": -0.83}, "fit": "4 cells of Mg₂PN₃(100) on 4 of GeTe(11-20), with [011] along [1-100], in 103.7 Å² and 280 atoms; the film is strained by −0.1% and −1.8% in the plane and +0.8% along its normal", "values": {"valence_offset_eV": -1.32, "conduction_offset_eV": 3.23, "work_of_separation_J_per_m2": 0.74, "shortest_distance_across_A": 1.94, "interface_dipole_eV": -1.66, "alignment": "straddling (type I), with the lower conduction edge in GeTe and the higher valence edge in GeTe"}, "standard_errors": {}, "definitions": {"valence_offset_eV": "The film's valence edge less the substrate's.", "conduction_offset_eV": "The film's conduction edge less the substrate's.", "work_of_separation_J_per_m2": "The energy to part the interface into two relaxed slabs, with the film still strained.", "shortest_distance_across_A": "The shortest distance between an atom of the substrate and one of the film.", "interface_dipole_eV": "How far joining raises the film's levels against the substrate's, from where a common vacuum level puts them."}, "search": ["the learned potential PET-MAD, with D3's dispersion, relaxed 32 placings, and has a work of separation of 0.73 J/m² for this one", "GeTe ends, before relaxing and in one cell of its face, in GeTe, GeTe at 2.1 Å", "Mg₂PN₃ ends, before relaxing and in one cell of its face, in Mg₂N₂, P₂N₂ at 1.6 Å, Mg₂N₂ at 3.1 Å"], "other_endings": [], "bonding": "shortest distance across 1.94 Å (N–Ge, the film's atom first); contacts within 1.17 times their covalent radii and 0.7 Å of both atoms' shortest: N–Ge 1.9 per nm² at 1.94–1.95 Å, Mg–Te 4.8 per nm² at 2.81–3.18 Å", "structure": {"cell_A": [[-4.039, 6.002, 0.0], [-13.239, -6.002, 0.0], [0.0, 0.0, 56.0]], "symbols": "Ge Te Ge Te Ge Te Ge Te Ge Te Ge Te Ge Te Ge Te Ge Te Ge Te Ge Te Ge Te Ge Te Ge Te Ge Te Ge Te Ge Te Ge Te Ge Te Ge Te Ge Te Ge Te Ge Te Ge Te Ge Te Ge Te Ge Te Ge Te Ge Te Ge Te Ge Te Ge Te Ge Te Ge Te Ge Te Ge Te Ge Te Ge Te Ge Te Ge Te Ge Te Ge Te Ge Te Ge Te Mg Mg N N P P N N N N Mg Mg Mg Mg N N P P N N N N Mg Mg Mg Mg N N P P N N N N Mg Mg Mg Mg N N P P N N N N Mg Mg Mg Mg N N P P N N N N Mg Mg Mg Mg N N P P N N N N Mg Mg Mg Mg N N P P N N N N Mg Mg Mg Mg N N P P N N N N Mg Mg Mg Mg N N P P N N N N Mg Mg Mg Mg N N P P N N N N Mg Mg Mg Mg N N P P N N N N Mg Mg Mg Mg N N P P N N N N Mg Mg Mg Mg N N P P N N N N Mg Mg Mg Mg N N P P N N N N Mg Mg Mg Mg N N P P N N N N Mg Mg Mg Mg N N P P N N N N Mg Mg", "substrate_atoms": 88, "positions_from_the_learned_potential_A": [[-4.62, 0.07, 7.58], [-8.85, 2.76, 7.31], [-6.84, -3.07, 9.19], [-6.84, -0.22, 9.38], [-4.41, 0.08, 11.65], [-8.82, 2.79, 11.57], [-10.68, 2.99, 13.64], [-6.79, -0.21, 13.64], [-4.34, -0.01, 15.72], [-8.81, 2.79, 15.72], [-10.68, 2.99, 17.81], [-6.79, -0.21, 17.81], [-4.34, -0.01, 19.9], [-8.81, 2.79, 19.9], [-10.68, 2.99, 21.99], [-6.79, -0.21, 21.99], [-4.49, -0.02, 23.98], [-8.82, 2.77, 24.09], [-6.9, -3.1, 26.47], [-6.83, -0.29, 26.22], [-4.63, 0.03, 27.91], [-8.72, 2.87, 28.18], [-0.3, 0.07, 7.58], [-4.53, 2.76, 7.31], [-6.56, 2.94, 9.19], [-2.52, -0.22, 9.38], [-0.09, 0.08, 11.65], [-4.5, 2.79, 11.57], [-6.36, 2.99, 13.64], [-2.47, -0.21, 13.64], [-4.06, 5.99, 15.72], [-4.49, 2.79, 15.72], [-6.36, 2.99, 17.81], [-2.47, -0.21, 17.81], [-4.06, 5.99, 19.9], [-4.49, 2.79, 19.9], [-6.36, 2.99, 21.99], [-2.47, -0.21, 21.99], [-0.1, 0.06, 24.03], [-4.49, 2.75, 24.05], [-6.5, 2.84, 26.2], [-2.49, -0.27, 26.15], [-0.3, 0.03, 27.96], [-4.46, 2.78, 28.1], [-13.26, 0.07, 7.58], [-13.45, -3.24, 7.31], [-2.24, 2.94, 9.19], [-15.48, -0.22, 9.38], [-13.05, 0.08, 11.65], [-13.42, -3.21, 11.57], [-2.04, 2.99, 13.64], [-15.43, -0.21, 13.64], [-12.98, -0.01, 15.72], [-13.41, -3.21, 15.72], [-2.04, 2.99, 17.81], [-15.43, -0.21, 17.81], [-12.98, -0.01, 19.9], [-13.41, -3.21, 19.9], [-2.04, 2.99, 21.99], [-15.43, -0.21, 21.99], [-13.17, 0.08, 23.87], [-13.4, -3.21, 24.05], [-2.31, 3.04, 26.13], [-15.53, -0.15, 26.17], [-13.36, -0.16, 29.38], [-13.53, -3.23, 28.11], [-8.94, 0.07, 7.58], [-9.13, -3.24, 7.31], [-11.16, -3.07, 9.19], [-11.16, -0.22, 9.38], [-8.73, 0.08, 11.65], [-9.1, -3.21, 11.57], [-10.96, -3.01, 13.64], [-11.11, -0.21, 13.64], [-8.66, -0.01, 15.72], [-9.09, -3.21, 15.72], [-10.96, -3.01, 17.81], [-11.11, -0.21, 17.81], [-8.66, -0.01, 19.9], [-9.09, -3.21, 19.9], [-10.96, -3.01, 21.99], [-11.11, -0.21, 21.99], [-8.69, 0.04, 24.02], [-9.09, -3.23, 24.04], [-11.01, -3.0, 26.81], [-11.05, -0.32, 27.88], [-8.78, 0.49, 29.44], [-9.0, -3.29, 28.67], [-6.72, 2.3, 48.69], [-9.14, 0.55, 48.69], [-7.14, 0.25, 48.58], [-8.58, 3.09, 48.58], [-9.4, 2.99, 47.2], [-5.2, 4.24, 47.2], [-10.15, 1.47, 47.18], [-5.37, 2.55, 47.17], [-8.58, 3.11, 45.81], [-7.13, 0.27, 45.81], [-9.14, 0.6, 45.57], [-6.69, 2.34, 45.57], [-9.36, 3.09, 43.9], [-6.47, -0.16, 43.89], [-9.79, 1.01, 43.67], [-5.91, 2.37, 43.66], [-6.76, 2.24, 42.29], [-3.81, -1.02, 42.29], [-7.48, 0.72, 42.29], [-8.05, 3.3, 42.29], [-5.91, 2.37, 40.92], [-9.79, 1.01, 40.92], [-6.47, -0.16, 40.69], [-9.36, 3.09, 40.69], [-6.69, 2.34, 39.01], [-9.14, 0.59, 39.01], [-7.13, 0.26, 38.78], [-8.58, 3.12, 38.77], [-9.42, 2.99, 37.41], [-5.18, 4.23, 37.41], [-10.15, 1.47, 37.4], [-5.38, 2.55, 37.4], [-8.58, 3.12, 36.04], [-7.13, 0.26, 36.03], [-9.15, 0.61, 35.77], [-6.7, 2.33, 35.81], [-9.41, 3.13, 34.11], [-6.48, -0.15, 34.14], [-9.84, 1.04, 33.82], [-5.89, 2.34, 33.94], [-6.72, 2.25, 32.55], [-3.8, -1.02, 32.57], [-7.47, 0.71, 32.56], [-8.02, 3.31, 32.6], [-5.91, 2.34, 31.18], [-9.65, 1.17, 31.06], [-6.41, -0.12, 30.97], [-9.17, 3.35, 30.89], [-8.01, -2.2, 48.69], [-10.43, -3.95, 48.69], [-12.47, 1.75, 48.58], [-9.87, -1.41, 48.58], [-10.69, -1.51, 47.2], [-6.49, -0.26, 47.2], [-11.44, -3.03, 47.18], [-6.66, -1.95, 47.17], [-9.87, -1.39, 45.81], [-12.45, 1.77, 45.81], [-10.43, -3.91, 45.57], [-7.98, -2.16, 45.57], [-10.65, -1.41, 43.9], [-11.8, 1.34, 43.89], [-11.08, -3.49, 43.67], [-7.2, -2.13, 43.66], [-8.05, -2.26, 42.29], [-9.14, 0.48, 42.29], [-8.77, -3.78, 42.29], [-9.34, -1.2, 42.29], [-7.2, -2.13, 40.92], [-11.08, -3.49, 40.92], [-11.8, 1.34, 40.69], [-10.65, -1.41, 40.69], [-7.98, -2.16, 39.01], [-10.43, -3.91, 39.01], [-12.46, 1.76, 38.78], [-9.87, -1.38, 38.77], [-10.71, -1.51, 37.41], [-6.47, -0.27, 37.41], [-11.44, -3.03, 37.4], [-6.67, -1.95, 37.4], [-9.87, -1.38, 36.04], [-12.46, 1.76, 36.03], [-10.43, -3.91, 35.82], [-8.01, -2.17, 35.84], [-10.61, -1.42, 34.07], [-11.85, 1.38, 34.09], [-11.05, -3.5, 33.93], [-7.3, -2.11, 33.95], [-8.03, -2.22, 32.51], [-9.11, 0.51, 32.48], [-8.81, -3.73, 32.46], [-9.34, -1.15, 32.38], [-7.06, -2.15, 31.25], [-11.27, -3.52, 31.21], [-11.63, 1.67, 30.92], [-10.68, -1.62, 30.76], [-13.34, -0.7, 48.69], [-2.52, 3.55, 48.69], [-13.76, -2.75, 48.58], [-15.19, 0.09, 48.58], [-16.02, -0.01, 47.2], [-11.82, 1.24, 47.2], [-3.53, 4.47, 47.18], [-11.99, -0.45, 47.17], [-15.2, 0.11, 45.81], [-13.74, -2.73, 45.81], [-2.52, 3.6, 45.57], [-13.31, -0.66, 45.57], [-15.98, 0.09, 43.9], [-13.09, -3.16, 43.89], [-3.17, 4.02, 43.67], [-12.53, -0.63, 43.66], [-13.38, -0.76, 42.29], [-10.43, -4.02, 42.29], [-14.1, -2.28, 42.29], [-14.67, 0.3, 42.29], [-12.53, -0.63, 40.92], [-3.17, 4.02, 40.92], [-13.09, -3.16, 40.69], [-15.98, 0.09, 40.69], [-13.31, -0.66, 39.01], [-2.52, 3.59, 39.01], [-13.75, -2.74, 38.78], [-15.2, 0.12, 38.77], [-16.04, -0.01, 37.41], [-11.8, 1.23, 37.41], [-3.53, 4.47, 37.4], [-12.0, -0.45, 37.4], [-15.2, 0.12, 36.04], [-13.75, -2.74, 36.03], [-2.51, 3.59, 35.81], [-13.31, -0.67, 35.78], [-15.95, 0.09, 34.11], [-13.08, -3.15, 34.08], [-3.09, 4.02, 33.91], [-12.51, -0.64, 33.84], [-13.35, -0.73, 32.47], [-10.48, -4.01, 32.5], [-14.05, -2.27, 32.4], [-14.64, 0.3, 32.47], [-12.42, -0.46, 31.1], [-3.21, 3.95, 31.15], [-13.25, -3.42, 30.89], [-16.0, -0.03, 30.91], [-1.39, 0.8, 48.69], [-3.81, -0.95, 48.69], [-5.85, 4.75, 48.58], [-3.25, 1.59, 48.58], [-4.07, 1.49, 47.2], [-13.11, -3.26, 47.2], [-4.82, -0.03, 47.18], [-13.28, -4.95, 47.17], [-3.25, 1.61, 45.81], [-5.83, 4.77, 45.81], [-3.81, -0.9, 45.57], [-1.36, 0.84, 45.57], [-4.03, 1.59, 43.9], [-5.18, 4.34, 43.89], [-4.46, -0.49, 43.67], [-13.82, -5.13, 43.66], [-1.43, 0.74, 42.29], [-2.52, 3.48, 42.29], [-2.15, -0.78, 42.29], [-2.72, 1.8, 42.29], [-13.82, -5.13, 40.92], [-4.46, -0.49, 40.92], [-5.18, 4.34, 40.69], [-4.03, 1.59, 40.69], [-1.36, 0.84, 39.01], [-3.81, -0.91, 39.01], [-5.84, 4.77, 38.78], [-3.25, 1.62, 38.77], [-4.09, 1.49, 37.41], [-13.09, -3.27, 37.41], [-4.82, -0.03, 37.4], [-13.29, -4.95, 37.4], [-3.25, 1.62, 36.04], [-5.84, 4.77, 36.03], [-3.8, -0.92, 35.81], [-1.36, 0.83, 35.79], [-4.01, 1.56, 34.12], [-5.13, 4.29, 34.15], [-4.48, -0.49, 33.94], [-13.79, -5.13, 33.91], [-1.41, 0.68, 32.55], [-2.5, 3.47, 32.49], [-2.15, -0.82, 32.63], [-2.67, 1.78, 32.54], [-0.61, 0.66, 31.16], [-4.41, -0.48, 31.18], [-5.21, 4.35, 30.93], [-4.0, 1.64, 30.92]], "relaxed_positions_A": [[-4.62, 0.07, 7.58], [-8.85, 2.76, 7.31], [-6.84, -3.07, 9.19], [-6.84, -0.22, 9.38], [-4.41, 0.08, 11.65], [-8.82, 2.79, 11.57], [-10.68, 2.99, 13.64], [-6.79, -0.21, 13.64], [-4.34, -0.01, 15.72], [-8.81, 2.79, 15.72], [-10.68, 2.99, 17.81], [-6.79, -0.21, 17.81], [-4.34, -0.01, 19.9], [-8.81, 2.79, 19.9], [-10.68, 2.99, 21.99], [-6.79, -0.21, 21.99], [-4.46, -0.02, 23.95], [-8.81, 2.76, 24.07], [-6.99, -3.12, 26.55], [-6.85, -0.28, 26.23], [-4.64, 0.02, 27.88], [-8.77, 2.89, 28.16], [-0.3, 0.07, 7.58], [-4.53, 2.76, 7.31], [-6.56, 2.94, 9.19], [-2.52, -0.22, 9.38], [-0.09, 0.08, 11.65], [-4.5, 2.79, 11.57], [-6.36, 2.99, 13.64], [-2.47, -0.21, 13.64], [-4.06, 5.99, 15.72], [-4.49, 2.79, 15.72], [-6.36, 2.99, 17.81], [-2.47, -0.21, 17.81], [-4.06, 5.99, 19.9], [-4.49, 2.79, 19.9], [-6.36, 2.99, 21.99], [-2.47, -0.21, 21.99], [-0.11, 0.07, 24.02], [-4.48, 2.76, 24.02], [-6.49, 2.83, 26.15], [-2.5, -0.26, 26.12], [-0.32, 0.0, 27.93], [-4.46, 2.74, 28.06], [-13.26, 0.07, 7.58], [-13.45, -3.24, 7.31], [-2.24, 2.94, 9.19], [-15.48, -0.22, 9.38], [-13.05, 0.08, 11.65], [-13.42, -3.21, 11.57], [-2.04, 2.99, 13.64], [-15.43, -0.21, 13.64], [-12.98, -0.01, 15.72], [-13.41, -3.21, 15.72], [-2.04, 2.99, 17.81], [-15.43, -0.21, 17.81], [-12.98, -0.01, 19.9], [-13.41, -3.21, 19.9], [-2.04, 2.99, 21.99], [-15.43, -0.21, 21.99], [-13.21, 0.1, 23.81], [-13.39, -3.19, 24.02], [-2.3, 3.02, 26.11], [-15.56, -0.17, 26.15], [-13.4, -0.13, 29.4], [-13.51, -3.28, 28.08], [-8.94, 0.07, 7.58], [-9.13, -3.24, 7.31], [-11.16, -3.07, 9.19], [-11.16, -0.22, 9.38], [-8.73, 0.08, 11.65], [-9.1, -3.21, 11.57], [-10.96, -3.01, 13.64], [-11.11, -0.21, 13.64], [-8.66, -0.01, 15.72], [-9.09, -3.21, 15.72], [-10.96, -3.01, 17.81], [-11.11, -0.21, 17.81], [-8.66, -0.01, 19.9], [-9.09, -3.21, 19.9], [-10.96, -3.01, 21.99], [-11.11, -0.21, 21.99], [-8.65, 0.04, 24.02], [-9.1, -3.22, 24.02], [-11.05, -2.91, 26.76], [-11.13, -0.26, 27.8], [-8.8, 0.52, 29.44], [-9.06, -3.24, 28.64], [-6.73, 2.3, 48.7], [-9.14, 0.56, 48.7], [-7.15, 0.26, 48.59], [-8.58, 3.09, 48.59], [-9.41, 2.99, 47.21], [-5.2, 4.24, 47.21], [-10.16, 1.47, 47.19], [-5.37, 2.56, 47.19], [-8.58, 3.11, 45.82], [-7.13, 0.28, 45.82], [-9.15, 0.6, 45.58], [-6.69, 2.34, 45.58], [-9.36, 3.09, 43.91], [-6.48, -0.15, 43.91], [-9.8, 1.02, 43.68], [-5.92, 2.38, 43.67], [-6.76, 2.25, 42.3], [-3.81, -1.01, 42.3], [-7.49, 0.72, 42.3], [-8.05, 3.31, 42.3], [-5.92, 2.38, 40.94], [-9.8, 1.02, 40.93], [-6.48, -0.15, 40.7], [-9.36, 3.1, 40.7], [-6.7, 2.34, 39.02], [-9.14, 0.6, 39.02], [-7.13, 0.27, 38.79], [-8.58, 3.13, 38.78], [-9.43, 3.0, 37.42], [-5.19, 4.24, 37.42], [-10.15, 1.47, 37.42], [-5.39, 2.56, 37.42], [-8.58, 3.13, 36.05], [-7.13, 0.27, 36.04], [-9.15, 0.62, 35.79], [-6.7, 2.34, 35.82], [-9.4, 3.14, 34.12], [-6.48, -0.14, 34.16], [-9.84, 1.05, 33.82], [-5.9, 2.34, 33.93], [-6.74, 2.24, 32.55], [-3.8, -1.02, 32.57], [-7.48, 0.71, 32.56], [-8.03, 3.31, 32.59], [-5.93, 2.32, 31.17], [-9.66, 1.16, 31.06], [-6.41, -0.11, 30.97], [-9.18, 3.36, 30.9], [-8.02, -2.2, 48.7], [-10.43, -3.95, 48.7], [-12.48, 1.76, 48.59], [-9.87, -1.41, 48.59], [-10.7, -1.51, 47.21], [-6.49, -0.26, 47.21], [-11.45, -3.03, 47.19], [-6.66, -1.94, 47.19], [-9.87, -1.39, 45.82], [-12.46, 1.78, 45.82], [-10.44, -3.9, 45.58], [-7.98, -2.16, 45.58], [-10.65, -1.41, 43.91], [-11.81, 1.35, 43.91], [-11.09, -3.48, 43.68], [-7.21, -2.12, 43.67], [-8.05, -2.25, 42.3], [-9.14, 0.49, 42.3], [-8.78, -3.78, 42.3], [-9.34, -1.19, 42.3], [-7.21, -2.12, 40.94], [-11.09, -3.48, 40.93], [-11.81, 1.35, 40.7], [-10.65, -1.41, 40.7], [-7.99, -2.16, 39.02], [-10.43, -3.9, 39.02], [-12.46, 1.77, 38.79], [-9.87, -1.37, 38.78], [-10.72, -1.5, 37.42], [-6.48, -0.26, 37.42], [-11.44, -3.03, 37.42], [-6.68, -1.94, 37.42], [-9.87, -1.37, 36.05], [-12.46, 1.77, 36.04], [-10.44, -3.91, 35.83], [-8.01, -2.16, 35.85], [-10.62, -1.41, 34.09], [-11.86, 1.39, 34.1], [-11.06, -3.49, 33.93], [-7.31, -2.11, 33.95], [-8.04, -2.22, 32.52], [-9.11, 0.51, 32.49], [-8.82, -3.73, 32.47], [-9.36, -1.15, 32.39], [-7.08, -2.15, 31.25], [-11.26, -3.5, 31.2], [-11.63, 1.69, 30.94], [-10.7, -1.59, 30.81], [-13.34, -0.7, 48.7], [-2.52, 3.56, 48.7], [-13.77, -2.74, 48.59], [-15.2, 0.09, 48.59], [-16.03, -0.01, 47.21], [-11.82, 1.24, 47.21], [-3.54, 4.47, 47.19], [-11.99, -0.44, 47.19], [-15.2, 0.11, 45.82], [-13.75, -2.72, 45.82], [-2.53, 3.6, 45.58], [-13.31, -0.66, 45.58], [-15.98, 0.09, 43.91], [-13.1, -3.15, 43.91], [-3.18, 4.02, 43.68], [-12.54, -0.62, 43.67], [-13.38, -0.75, 42.3], [-10.43, -4.02, 42.3], [-14.11, -2.28, 42.3], [-14.67, 0.31, 42.3], [-12.54, -0.62, 40.94], [-3.18, 4.02, 40.93], [-13.1, -3.15, 40.7], [-15.98, 0.1, 40.7], [-13.32, -0.66, 39.02], [-2.52, 3.6, 39.02], [-13.75, -2.73, 38.79], [-15.2, 0.13, 38.78], [-16.05, -0.0, 37.42], [-11.81, 1.24, 37.42], [-3.53, 4.48, 37.42], [-12.01, -0.44, 37.42], [-15.2, 0.13, 36.05], [-13.75, -2.73, 36.04], [-2.51, 3.59, 35.82], [-13.31, -0.66, 35.8], [-15.96, 0.09, 34.13], [-13.09, -3.14, 34.09], [-3.09, 4.02, 33.91], [-12.53, -0.63, 33.83], [-13.38, -0.73, 32.48], [-10.48, -4.0, 32.5], [-14.06, -2.26, 32.4], [-14.66, 0.31, 32.46], [-12.46, -0.44, 31.08], [-3.23, 3.94, 31.15], [-13.24, -3.42, 30.9], [-16.03, -0.05, 30.92], [-1.4, 0.8, 48.7], [-3.81, -0.94, 48.7], [-5.86, 4.76, 48.59], [-3.25, 1.59, 48.59], [-4.08, 1.49, 47.21], [-13.11, -3.26, 47.21], [-4.83, -0.03, 47.19], [-13.28, -4.94, 47.19], [-3.25, 1.61, 45.82], [-5.84, 4.78, 45.82], [-3.82, -0.9, 45.58], [-1.36, 0.84, 45.58], [-4.03, 1.59, 43.91], [-5.19, 4.35, 43.91], [-4.47, -0.48, 43.68], [-13.83, -5.12, 43.67], [-1.43, 0.75, 42.3], [-2.52, 3.49, 42.3], [-2.16, -0.78, 42.3], [-2.72, 1.81, 42.3], [-13.83, -5.13, 40.94], [-4.47, -0.48, 40.93], [-5.19, 4.35, 40.7], [-4.03, 1.6, 40.7], [-1.37, 0.84, 39.02], [-3.81, -0.9, 39.02], [-5.84, 4.77, 38.79], [-3.25, 1.63, 38.78], [-4.1, 1.5, 37.42], [-13.1, -3.27, 37.42], [-4.82, -0.03, 37.42], [-13.3, -4.94, 37.42], [-3.25, 1.63, 36.05], [-5.84, 4.77, 36.04], [-3.81, -0.91, 35.83], [-1.36, 0.84, 35.81], [-4.02, 1.56, 34.13], [-5.14, 4.3, 34.16], [-4.49, -0.49, 33.94], [-13.8, -5.13, 33.9], [-1.42, 0.68, 32.55], [-2.51, 3.47, 32.5], [-2.15, -0.82, 32.63], [-2.68, 1.79, 32.54], [-0.64, 0.66, 31.14], [-4.42, -0.49, 31.17], [-5.23, 4.34, 30.94], [-4.0, 1.63, 30.93]], "largest_force_eV_per_A": 0.054}, "notes_on_the_results": {"warnings": ["The joined cell has rearranged, moving an atom of Te in GeTe by 1.6 Å, and another search could end elsewhere.", "The comparison with measurements had no search of the whole zone, and took every spin–orbit shift from r²SCAN, so it doesn't test how the edges of GeTe are found here."]}, "run_times": ["structure search with the learned potential PET-MAD and D3 (280 atoms): 1,060 s on 16 vCPUs (AMD EPYC).", "r²SCAN+rVV10 potentials and edges of a bulk crystal in our DFT code, 2 runs (2 to 12 atoms): 11 to 14 s each on 16 vCPUs (AMD EPYC, Intel Xeon).", "HSE06 band edges of a bulk crystal in our DFT code, 2 runs (2 to 12 atoms): 11 to 14 s each on 16 vCPUs (AMD EPYC).", "r²SCAN+rVV10 relaxation of a slab in our DFT code, 3 runs (88 to 280 atoms): 174 to 1,948 s each on 16 vCPUs (Intel Xeon).", "r²SCAN+rVV10 single point of a slab in our DFT code, 3 runs (88 to 280 atoms): 112 to 674 s each on 16 vCPUs (Intel Xeon).", "HSE06 band edges of GeTe, at listed points and over the zone, in our DFT code (2 atoms): 11 s on 16 vCPUs (AMD EPYC).", "HSE06 band edges of GeTe over the zone, without and with spin–orbit coupling, each started from r²SCAN, in our DFT code (2 atoms): 110 s on 16 vCPUs (Intel Xeon).", "HSE06 band edges of Mg₂PN₃, at listed points and over the zone, in our DFT code (12 atoms): 14 s on 16 vCPUs (AMD EPYC)."]}